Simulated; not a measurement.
{"formula": "La2PtAuAl6", "space_group": "P4mm", "property": "plasma frequency and Fermi velocity", "method": {"name": "r²SCAN", "program": "The DFT code and BoltzTraP2 26.3.1", "known_error": "In our tests on 28 metals, its plasma frequencies missed the measured ones by 13% in the median and were mostly too high, most of all in the magnets Fe and FeSn, at 1.7 and 2.6 times the measured."}, "notes": ["BoltzTraP2 interpolated the bands from 252 irreducible k-points. The sums over the Fermi surface are at 300 K, without spin–orbit coupling. The plasma frequency is Drude's, unscreened. All electrons are taken to have one mean free path λ, which isn't calculated. Correlations that make electrons heavier are left out."], "structure": {"cell": {"a": 4.364, "c": 10.838}, "sites": [["La", "1a", 0, 0, 0], ["La", "1b", 0.5, 0.5, 0.492], ["Pt", "1a", 0, 0, 0.3524], ["Au", "1b", 0.5, 0.5, 0.8563], ["Al", "1a", 0, 0, 0.5797], ["Al", "1b", 0.5, 0.5, 0.0887], ["Al", "2c", 0.5, 0, 0.2406], ["Al", "2c", 0.5, 0, 0.7334]], "relaxed_in": "r²SCAN", "starting_structure": "a guess, made by putting other elements into another crystal's structure, and relaxing or resizing it with learned potentials"}, "values": {"plasma_frequency_eV": 3.97, "rms_fermi_velocity_1e5_m_per_s": 5.49, "resistivity_times_mean_free_path_1e-16_ohm_m2": 18.7, "lowest_plasma_frequency_eV": 3.41, "highest_plasma_frequency_eV": 4.22, "resistivity_times_mean_free_path_along_best_axis_1e-16_ohm_m2": 17.1, "resistivity_times_mean_free_path_along_worst_axis_1e-16_ohm_m2": 23.1}, "ground_state": {"method": "r²SCAN", "program": "dft", "energy_above_hull_meV_per_atom": 0, "magnetic_order": "none"}, "notes_on_the_results": {"notes": ["The plasma frequency is 4.22 eV in the ab plane and 3.41 along c, with a root mean square of 3.97. On their own k-mesh, these sums have 0.41 states per eV and atom at the Fermi level.", "The resistivity times λ is 17.1 × 10⁻¹⁶ Ω m² in the ab plane and 23.1 along c, with a harmonic mean of 18.7."]}, "run_times": {"this_property": ["r²SCAN single point with band energies (10 atoms, 256 k-points, bands at 50 k-points): 26 s on 4 vCPUs (AMD EPYC).", "r²SCAN single point with band energies, 4 runs (10 atoms, 256 k-points): from 16 s (bands at 105 k-points) to 27 s (bands at 320 k-points) on 16 vCPUs (AMD EPYC), summing to 78 s.", "BoltzTraP2, band interpolation and Boltzmann transport, 3 runs (10 atoms, 5 bands): from 5 s (50 irreducible k-points) to 5 s (252 irreducible k-points) on 4 vCPUs (AMD EPYC), summing to 15 s.", "Together these used 24 vCPU-minutes."]}}